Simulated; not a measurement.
{"series": "Thermal ALD from [Cu(Me-amd)]2 and Al(CH3)3 and then H2", "what_changes": "the film or its face", "about": "These values are gathered from the members' own records, and the series may have further members that aren't given here. A pair of members is compared in the methods that have both. The methods disagree on it if two put it in opposite orders, each by more than any stated margin, and it's otherwise too close to tell if one is within that margin. Signs are counted likewise. A percentage is null where the mean size is within the margin. Agreement between methods doesn't show that they're right.", "quantities": [{"quantity": "the lowest temperature at which the precursor by itself goes on depositing its metal, or a carbide, nitride, oxide or phosphide of it, in K", "methods_and_checks": ["Our own mean-field simulations of thermal ALD on one face of the film, every 25 °C from 50 to 650 °C, with rate constants from plane-wave DFT: rev-vdW-DF2's structures and vibrations, and each functional's single points. Doses are 10 Pa of the precursor for 2 s and 100 Pa of each co-reactant for 10 s. optB88-vdW is close kin to rev-vdW-DF2, and RPBE has no dispersion, which can give a molecule a false barrier to landing. The model has only the film's own surface and buries free carbon only where a quantity says so, so it can miss the decomposition that ends a real window. It assumes that by-products never return, so that an uphill cycle can run, that a dose of Si or B limits itself, and that just one layer of a compound film can react in a cycle, and mixes freely. It also assumes that H and a co-reactant's own species don't crowd the precursor's, though in DFT's layers they do. Many windows rest on that, so a note gives rev-vdW-DF2's value with shared crowding where it differs. Each cycle has its own list of steps, whose choice can change a carbon-bearing precursor's growth hundreds of times, and decide whether there is any. A full layer can jam, since a step's products need their whole size in it, which can give a false lack of growth. Growth can be very sensitive to those sizes: making one residue 7% smaller cut one cycle's a hundredfold, and giving fragments that differ only in H their own sizes, in place of one, moved some onsets by over 200 K, in several functionals alike. Growth counts as the film's where it's near its composition, the precursor doesn't go on depositing with its residues, and no one foreign solid stays favoured, with over one atom a nm² of its foreign elements on the face, through all the doses (in unlimited growth, the precursor's) of the last cycle, or of most of the last ones where they swing. One usually is after some dose, so a real film may be impure. Growth doesn't count as self-limited where a longer dose of the precursor, or of a co-reactant with Al or Zn, was found to raise the deposit steeply, to several layers. All four functionals put every checked deposition from a halide, a carbonyl or RuO4 too far uphill, by about half of its enthalpy's mean size, so a lack of growth, or etching, may be false even where they agree. This model missed our pass mark against published processes (70% of each outcome right, and temperatures within 50 K, better than guessing their median and 75% in order). So did an earlier version, whose cases guided its changes. It ran at its own doses, on flat faces, and is fitted to no case, but wasn't built blind to any. Growth counted, self-limited or not, at any temperature that the paper tried, unless one foreign solid stayed favoured. The figures are rev-vdW-DF2's. Its new cases are too few for a pass. Of 6 processes that grew the metal, it grew it in 3, but all of those are just old cases with one more dose. In 6 that grew an oxide or a nitride, it grew no metal, but nothing else either. For 7 precursors, its temperatures of decomposition were a mean 219 K from the published ones (42% of the absolute temperature; +162 K with its sign), or 120 K (23%; +40 K) if their carbon can become graphite, against 85 K for guessing their median. Many of the published ones are only upper bounds, and one is disputed. On the old cases, which are no test of the changes, it grew the metal in 19 of the 24 that did (RPBE in 4, and rev-vdW-DF2 in 2 if every adsorbate crowds every other), and wrongly in 3 of the 11 that didn't. It was off by 78 K (16%; +58 K) in 18 lowest reported temperatures of growth, against 47 K for guessing, and by 267 K (50%; +255 K) in 8 of decomposition, or 126 K (24%; +37 K) with graphite, against 86 K. Temperatures outside 50 to 650 °C count as those ends, and without graphite 9 of the 15 precursors didn't decompose below 650 °C. Most of the processes that grew the metal burn the ligands of Ru, Rh or Ir, and none confirms the model's growth from a chloride, or of a silicide or an aluminide. The model also missed our pass mark on published processes for Co, Cu, Ni, Pt, W and four nitrides, with no silicide or aluminide among them. They were listed beforehand, but the model was then changed after runs on closely related cycles, and a few weren't calculated. In rev-vdW-DF2 it grew the metal in 13 of 15 that did (7 if every adsorbate crowds every other, and 4 in RPBE), though two of those were only a Cu precursor's own decomposition. The count stayed at 13 until more of nitrogen's steps were added, which made it 14, but that came after these results had been seen, so the gain is no test. It grew the metal in just 2 of 12 more that had been set aside as poorer tests. It grew a conducting nitride in 2 of 10 that did, and only from 450 °C. Of 28 that gave an oxide, another nitride or nothing, it wrongly grew the conductor in 11 (4 with that crowding), and nothing in 14. With O₂ or O₃ as the only co-reactant, all 12 processes of Co, Cu, Ni and W really gave oxides, but it gave the metal in 7. It was off by a mean 122 K (23% of the absolute temperature; +89 K with its sign) in 11 lowest reported temperatures of growth, most of all on the nitrides, against 79 K for guessing their median. In 11 temperatures of decomposition, many only bounds and none on Cu or Ni, it was off by 264 K (51%; +264 K), or 135 K (26%; +84 K) with graphite, against 66 K. Those figures count as 650 °C the 2 that didn't grow below that, and the 7 that didn't decompose (1 with graphite)."], "members": [{"member": "η₂-CuAl(001)", "note": "Any metal from the precursor by itself grows at this compound face's rates, though it would soon cover the face, so such growth may be false. At 325 °C in rev-vdW-DF2 the deposit rises in step with the precursor's dose, though the precursor alone deposits almost nothing. That run has only the shared steps, and may crowd the precursor's own O, N or Si differently, so either result may be false. As the precursor lands, a ligand already lets go of much of its hold on the metal, so its binding includes that, and its first barriers aren't those of the whole molecule. Whether a search finds such a form is partly chance, and can make similar precursors' binding differ by over 2 eV. The precursor's carbon has no sink in the model's main runs, so any that stays shuts the face, and limits the growth by assumption. A lack of deposition by the precursor alone, or a window's upper end, is therefore no sign that it's stable. In the other limit, if its carbon can also become graphite with no barrier, which may be too easy, the precursor alone first goes on depositing at 225 °C in rev-vdW-DF2. Only bare C atoms and chains become graphite, so any other fragments can jam the face, and delay that by over 100 K. Near or below the simulated amounts of CH3*, DFT's layers rebuild the face or react, so their saturation is unsure, and a real face may go on reacting.", "rev-vdW-DF2": 498.0, "r²SCAN+rVV10": 548.0, "optB88-vdW": 498.0, "RPBE": 523.0}, {"member": "θ-CuAl₂(001)", "note": "No temperature can be given in RPBE. With shared crowding, none. Any metal from the precursor by itself grows at this compound face's rates, though it would soon cover the face, so such growth may be false. As the precursor lands, a ligand already lets go of much of its hold on the metal, so its binding includes that, and its first barriers aren't those of the whole molecule. Whether a search finds such a form is partly chance, and can make similar precursors' binding differ by over 2 eV. The precursor's carbon has no sink in the model's main runs, so any that stays shuts the face, and limits the growth by assumption. A lack of deposition by the precursor alone, or a window's upper end, is therefore no sign that it's stable. In the other limit, if its carbon can also become graphite with no barrier, which may be too easy, the precursor alone first goes on depositing at 625 °C in rev-vdW-DF2. Only bare C atoms and chains become graphite, so any other fragments can jam the face, and delay that by over 100 K. Near or below the simulated amounts of Cu* and N*, DFT's layers rebuild the face or react, so their saturation is unsure, and a real face may go on reacting.", "rev-vdW-DF2": 848.0, "r²SCAN+rVV10": 923.0, "optB88-vdW": 873.0}, {"member": "θ-CuAl₂(101)", "note": "With shared crowding, 523 K. Any metal from the precursor by itself grows at this compound face's rates, though it would soon cover the face, so such growth may be false. As the precursor lands, a ligand already lets go of much of its hold on the metal, so its binding includes that, and its first barriers aren't those of the whole molecule. Whether a search finds such a form is partly chance, and can make similar precursors' binding differ by over 2 eV. The precursor's carbon has no sink in the model's main runs, so any that stays shuts the face, and limits the growth by assumption. A lack of deposition by the precursor alone, or a window's upper end, is therefore no sign that it's stable. In the other limit, if its carbon can also become graphite with no barrier, which may be too easy, the precursor alone first goes on depositing at 400 °C in rev-vdW-DF2. Only bare C atoms and chains become graphite, so any other fragments can jam the face, and delay that by over 100 K. Near or below the simulated amounts of Cu*, Me-amd*, C* and N*, DFT's layers rebuild the face or react, so their saturation is unsure, and a real face may go on reacting.", "rev-vdW-DF2": 673.0, "r²SCAN+rVV10": 723.0, "optB88-vdW": 423.0, "RPBE": 523.0}], "agreement": {"margin": 25.0, "all methods but RPBE": {"on_each_member's_sign": {"agree": 3, "disagree": 0}, "on_each_pair's_order": {"agree": 2, "disagree": 1}}, "all methods": {"on_each_member's_sign": {"agree": 3, "disagree": 0}, "on_each_pair's_order": {"agree": 2, "disagree": 1}}, "r²SCAN+rVV10 against rev-vdW-DF2": {"on_each_member's_sign": {"agree": 3, "disagree": 0}, "on_each_pair's_order": {"agree": 3, "disagree": 0}, "mean_difference": 58.3, "mean_absolute_difference_as_percent_of_the_mean_size": 8.7, "mean_absolute_difference_in_changes_between_members_as_percent_of_their_mean_size": 7.1}, "optB88-vdW against rev-vdW-DF2": {"on_each_member's_sign": {"agree": 3, "disagree": 0}, "on_each_pair's_order": {"agree": 2, "disagree": 1}, "mean_difference": -75.0, "mean_absolute_difference_as_percent_of_the_mean_size": 13.6, "mean_absolute_difference_in_changes_between_members_as_percent_of_their_mean_size": 78.6}, "RPBE against rev-vdW-DF2": {"on_each_member's_sign": {"agree": 2, "disagree": 0}, "on_each_pair's_order": {"agree": 0, "disagree": 0, "too_close_to_tell": 1}, "mean_difference": -62.5, "mean_absolute_difference_as_percent_of_the_mean_size": 14.9, "mean_absolute_difference_in_changes_between_members_as_percent_of_their_mean_size": 100.0}}}, {"quantity": "the lowest temperature at which one dose of the precursor by itself leaves a C atom a nm² in broken ligands, in K", "methods_and_checks": ["Our own mean-field simulations of thermal ALD on one face of the film, every 25 °C from 50 to 650 °C, with rate constants from plane-wave DFT: rev-vdW-DF2's structures and vibrations, and each functional's single points. Doses are 10 Pa of the precursor for 2 s and 100 Pa of each co-reactant for 10 s. optB88-vdW is close kin to rev-vdW-DF2, and RPBE has no dispersion, which can give a molecule a false barrier to landing. The model has only the film's own surface and buries free carbon only where a quantity says so, so it can miss the decomposition that ends a real window. It assumes that by-products never return, so that an uphill cycle can run, that a dose of Si or B limits itself, and that just one layer of a compound film can react in a cycle, and mixes freely. It also assumes that H and a co-reactant's own species don't crowd the precursor's, though in DFT's layers they do. Many windows rest on that, so a note gives rev-vdW-DF2's value with shared crowding where it differs. Each cycle has its own list of steps, whose choice can change a carbon-bearing precursor's growth hundreds of times, and decide whether there is any. A full layer can jam, since a step's products need their whole size in it, which can give a false lack of growth. Growth can be very sensitive to those sizes: making one residue 7% smaller cut one cycle's a hundredfold, and giving fragments that differ only in H their own sizes, in place of one, moved some onsets by over 200 K, in several functionals alike. Growth counts as the film's where it's near its composition, the precursor doesn't go on depositing with its residues, and no one foreign solid stays favoured, with over one atom a nm² of its foreign elements on the face, through all the doses (in unlimited growth, the precursor's) of the last cycle, or of most of the last ones where they swing. One usually is after some dose, so a real film may be impure. Growth doesn't count as self-limited where a longer dose of the precursor, or of a co-reactant with Al or Zn, was found to raise the deposit steeply, to several layers. All four functionals put every checked deposition from a halide, a carbonyl or RuO4 too far uphill, by about half of its enthalpy's mean size, so a lack of growth, or etching, may be false even where they agree. This model missed our pass mark against published processes (70% of each outcome right, and temperatures within 50 K, better than guessing their median and 75% in order). So did an earlier version, whose cases guided its changes. It ran at its own doses, on flat faces, and is fitted to no case, but wasn't built blind to any. Growth counted, self-limited or not, at any temperature that the paper tried, unless one foreign solid stayed favoured. The figures are rev-vdW-DF2's. Its new cases are too few for a pass. Of 6 processes that grew the metal, it grew it in 3, but all of those are just old cases with one more dose. In 6 that grew an oxide or a nitride, it grew no metal, but nothing else either. For 7 precursors, its temperatures of decomposition were a mean 219 K from the published ones (42% of the absolute temperature; +162 K with its sign), or 120 K (23%; +40 K) if their carbon can become graphite, against 85 K for guessing their median. Many of the published ones are only upper bounds, and one is disputed. On the old cases, which are no test of the changes, it grew the metal in 19 of the 24 that did (RPBE in 4, and rev-vdW-DF2 in 2 if every adsorbate crowds every other), and wrongly in 3 of the 11 that didn't. It was off by 78 K (16%; +58 K) in 18 lowest reported temperatures of growth, against 47 K for guessing, and by 267 K (50%; +255 K) in 8 of decomposition, or 126 K (24%; +37 K) with graphite, against 86 K. Temperatures outside 50 to 650 °C count as those ends, and without graphite 9 of the 15 precursors didn't decompose below 650 °C. Most of the processes that grew the metal burn the ligands of Ru, Rh or Ir, and none confirms the model's growth from a chloride, or of a silicide or an aluminide. The model also missed our pass mark on published processes for Co, Cu, Ni, Pt, W and four nitrides, with no silicide or aluminide among them. They were listed beforehand, but the model was then changed after runs on closely related cycles, and a few weren't calculated. In rev-vdW-DF2 it grew the metal in 13 of 15 that did (7 if every adsorbate crowds every other, and 4 in RPBE), though two of those were only a Cu precursor's own decomposition. The count stayed at 13 until more of nitrogen's steps were added, which made it 14, but that came after these results had been seen, so the gain is no test. It grew the metal in just 2 of 12 more that had been set aside as poorer tests. It grew a conducting nitride in 2 of 10 that did, and only from 450 °C. Of 28 that gave an oxide, another nitride or nothing, it wrongly grew the conductor in 11 (4 with that crowding), and nothing in 14. With O₂ or O₃ as the only co-reactant, all 12 processes of Co, Cu, Ni and W really gave oxides, but it gave the metal in 7. It was off by a mean 122 K (23% of the absolute temperature; +89 K with its sign) in 11 lowest reported temperatures of growth, most of all on the nitrides, against 79 K for guessing their median. In 11 temperatures of decomposition, many only bounds and none on Cu or Ni, it was off by 264 K (51%; +264 K), or 135 K (26%; +84 K) with graphite, against 66 K. Those figures count as 650 °C the 2 that didn't grow below that, and the 7 that didn't decompose (1 with graphite)."], "members": [{"member": "η₂-CuAl(001)", "note": "None up to 923 K in RPBE. With shared crowding, 498 K. Any metal from the precursor by itself grows at this compound face's rates, though it would soon cover the face, so such growth may be false. At 325 °C in rev-vdW-DF2 the deposit rises in step with the precursor's dose, though the precursor alone deposits almost nothing. That run has only the shared steps, and may crowd the precursor's own O, N or Si differently, so either result may be false. As the precursor lands, a ligand already lets go of much of its hold on the metal, so its binding includes that, and its first barriers aren't those of the whole molecule. Whether a search finds such a form is partly chance, and can make similar precursors' binding differ by over 2 eV. The precursor's carbon has no sink in the model's main runs, so any that stays shuts the face, and limits the growth by assumption. A lack of deposition by the precursor alone, or a window's upper end, is therefore no sign that it's stable. In the other limit, if its carbon can also become graphite with no barrier, which may be too easy, the precursor alone first goes on depositing at 225 °C in rev-vdW-DF2. Only bare C atoms and chains become graphite, so any other fragments can jam the face, and delay that by over 100 K. Near or below the simulated amounts of CH3*, DFT's layers rebuild the face or react, so their saturation is unsure, and a real face may go on reacting.", "rev-vdW-DF2": 523.0, "r²SCAN+rVV10": 573.0, "optB88-vdW": 498.0}, {"member": "θ-CuAl₂(001)", "note": "Perhaps lower in rev-vdW-DF2, r²SCAN+rVV10, optB88-vdW and RPBE. Any metal from the precursor by itself grows at this compound face's rates, though it would soon cover the face, so such growth may be false. As the precursor lands, a ligand already lets go of much of its hold on the metal, so its binding includes that, and its first barriers aren't those of the whole molecule. Whether a search finds such a form is partly chance, and can make similar precursors' binding differ by over 2 eV. The precursor's carbon has no sink in the model's main runs, so any that stays shuts the face, and limits the growth by assumption. A lack of deposition by the precursor alone, or a window's upper end, is therefore no sign that it's stable. In the other limit, if its carbon can also become graphite with no barrier, which may be too easy, the precursor alone first goes on depositing at 625 °C in rev-vdW-DF2. Only bare C atoms and chains become graphite, so any other fragments can jam the face, and delay that by over 100 K. Near or below the simulated amounts of Cu* and N*, DFT's layers rebuild the face or react, so their saturation is unsure, and a real face may go on reacting.", "rev-vdW-DF2": 323.0, "r²SCAN+rVV10": 323.0, "optB88-vdW": 323.0, "RPBE": 323.0}, {"member": "θ-CuAl₂(101)", "note": "Any metal from the precursor by itself grows at this compound face's rates, though it would soon cover the face, so such growth may be false. As the precursor lands, a ligand already lets go of much of its hold on the metal, so its binding includes that, and its first barriers aren't those of the whole molecule. Whether a search finds such a form is partly chance, and can make similar precursors' binding differ by over 2 eV. The precursor's carbon has no sink in the model's main runs, so any that stays shuts the face, and limits the growth by assumption. A lack of deposition by the precursor alone, or a window's upper end, is therefore no sign that it's stable. In the other limit, if its carbon can also become graphite with no barrier, which may be too easy, the precursor alone first goes on depositing at 400 °C in rev-vdW-DF2. Only bare C atoms and chains become graphite, so any other fragments can jam the face, and delay that by over 100 K. Near or below the simulated amounts of Cu*, Me-amd*, C* and N*, DFT's layers rebuild the face or react, so their saturation is unsure, and a real face may go on reacting.", "rev-vdW-DF2": 398.0, "r²SCAN+rVV10": 373.0, "optB88-vdW": 398.0, "RPBE": 448.0}], "agreement": {"margin": 25.0, "all methods but RPBE": {"on_each_member's_sign": {"agree": 3, "disagree": 0}, "on_each_pair's_order": {"agree": 3, "disagree": 0}}, "all methods": {"on_each_member's_sign": {"agree": 3, "disagree": 0}, "on_each_pair's_order": {"agree": 3, "disagree": 0}}, "r²SCAN+rVV10 against rev-vdW-DF2": {"on_each_member's_sign": {"agree": 3, "disagree": 0}, "on_each_pair's_order": {"agree": 3, "disagree": 0}, "mean_difference": 8.33, "mean_absolute_difference_as_percent_of_the_mean_size": 6.0, "mean_absolute_difference_in_changes_between_members_as_percent_of_their_mean_size": 37.5}, "optB88-vdW against rev-vdW-DF2": {"on_each_member's_sign": {"agree": 3, "disagree": 0}, "on_each_pair's_order": {"agree": 3, "disagree": 0}, "mean_difference": -8.33, "mean_absolute_difference_as_percent_of_the_mean_size": 2.0, "mean_absolute_difference_in_changes_between_members_as_percent_of_their_mean_size": 12.5}, "RPBE against rev-vdW-DF2": {"on_each_member's_sign": {"agree": 2, "disagree": 0}, "on_each_pair's_order": {"agree": 1, "disagree": 0}, "mean_difference": 25.0, "mean_absolute_difference_as_percent_of_the_mean_size": 6.9, "mean_absolute_difference_in_changes_between_members_as_percent_of_their_mean_size": 66.7}}}, {"quantity": "the lowest temperature at which the precursor by itself goes on depositing if its carbon can also become graphite with no barrier, in K", "methods_and_checks": ["Our own mean-field simulations of thermal ALD on one face of the film, every 25 °C from 50 to 650 °C, with rate constants from plane-wave DFT: rev-vdW-DF2's structures and vibrations, and each functional's single points. Doses are 10 Pa of the precursor for 2 s and 100 Pa of each co-reactant for 10 s. optB88-vdW is close kin to rev-vdW-DF2, and RPBE has no dispersion, which can give a molecule a false barrier to landing. The model has only the film's own surface and buries free carbon only where a quantity says so, so it can miss the decomposition that ends a real window. It assumes that by-products never return, so that an uphill cycle can run, that a dose of Si or B limits itself, and that just one layer of a compound film can react in a cycle, and mixes freely. It also assumes that H and a co-reactant's own species don't crowd the precursor's, though in DFT's layers they do. Many windows rest on that, so a note gives rev-vdW-DF2's value with shared crowding where it differs. Each cycle has its own list of steps, whose choice can change a carbon-bearing precursor's growth hundreds of times, and decide whether there is any. A full layer can jam, since a step's products need their whole size in it, which can give a false lack of growth. Growth can be very sensitive to those sizes: making one residue 7% smaller cut one cycle's a hundredfold, and giving fragments that differ only in H their own sizes, in place of one, moved some onsets by over 200 K, in several functionals alike. Growth counts as the film's where it's near its composition, the precursor doesn't go on depositing with its residues, and no one foreign solid stays favoured, with over one atom a nm² of its foreign elements on the face, through all the doses (in unlimited growth, the precursor's) of the last cycle, or of most of the last ones where they swing. One usually is after some dose, so a real film may be impure. Growth doesn't count as self-limited where a longer dose of the precursor, or of a co-reactant with Al or Zn, was found to raise the deposit steeply, to several layers. All four functionals put every checked deposition from a halide, a carbonyl or RuO4 too far uphill, by about half of its enthalpy's mean size, so a lack of growth, or etching, may be false even where they agree. This model missed our pass mark against published processes (70% of each outcome right, and temperatures within 50 K, better than guessing their median and 75% in order). So did an earlier version, whose cases guided its changes. It ran at its own doses, on flat faces, and is fitted to no case, but wasn't built blind to any. Growth counted, self-limited or not, at any temperature that the paper tried, unless one foreign solid stayed favoured. The figures are rev-vdW-DF2's. Its new cases are too few for a pass. Of 6 processes that grew the metal, it grew it in 3, but all of those are just old cases with one more dose. In 6 that grew an oxide or a nitride, it grew no metal, but nothing else either. For 7 precursors, its temperatures of decomposition were a mean 219 K from the published ones (42% of the absolute temperature; +162 K with its sign), or 120 K (23%; +40 K) if their carbon can become graphite, against 85 K for guessing their median. Many of the published ones are only upper bounds, and one is disputed. On the old cases, which are no test of the changes, it grew the metal in 19 of the 24 that did (RPBE in 4, and rev-vdW-DF2 in 2 if every adsorbate crowds every other), and wrongly in 3 of the 11 that didn't. It was off by 78 K (16%; +58 K) in 18 lowest reported temperatures of growth, against 47 K for guessing, and by 267 K (50%; +255 K) in 8 of decomposition, or 126 K (24%; +37 K) with graphite, against 86 K. Temperatures outside 50 to 650 °C count as those ends, and without graphite 9 of the 15 precursors didn't decompose below 650 °C. Most of the processes that grew the metal burn the ligands of Ru, Rh or Ir, and none confirms the model's growth from a chloride, or of a silicide or an aluminide. The model also missed our pass mark on published processes for Co, Cu, Ni, Pt, W and four nitrides, with no silicide or aluminide among them. They were listed beforehand, but the model was then changed after runs on closely related cycles, and a few weren't calculated. In rev-vdW-DF2 it grew the metal in 13 of 15 that did (7 if every adsorbate crowds every other, and 4 in RPBE), though two of those were only a Cu precursor's own decomposition. The count stayed at 13 until more of nitrogen's steps were added, which made it 14, but that came after these results had been seen, so the gain is no test. It grew the metal in just 2 of 12 more that had been set aside as poorer tests. It grew a conducting nitride in 2 of 10 that did, and only from 450 °C. Of 28 that gave an oxide, another nitride or nothing, it wrongly grew the conductor in 11 (4 with that crowding), and nothing in 14. With O₂ or O₃ as the only co-reactant, all 12 processes of Co, Cu, Ni and W really gave oxides, but it gave the metal in 7. It was off by a mean 122 K (23% of the absolute temperature; +89 K with its sign) in 11 lowest reported temperatures of growth, most of all on the nitrides, against 79 K for guessing their median. In 11 temperatures of decomposition, many only bounds and none on Cu or Ni, it was off by 264 K (51%; +264 K), or 135 K (26%; +84 K) with graphite, against 66 K. Those figures count as 650 °C the 2 that didn't grow below that, and the 7 that didn't decompose (1 with graphite)."], "members": [{"member": "η₂-CuAl(001)", "note": "Any metal from the precursor by itself grows at this compound face's rates, though it would soon cover the face, so such growth may be false. At 325 °C in rev-vdW-DF2 the deposit rises in step with the precursor's dose, though the precursor alone deposits almost nothing. That run has only the shared steps, and may crowd the precursor's own O, N or Si differently, so either result may be false. As the precursor lands, a ligand already lets go of much of its hold on the metal, so its binding includes that, and its first barriers aren't those of the whole molecule. Whether a search finds such a form is partly chance, and can make similar precursors' binding differ by over 2 eV. The precursor's carbon has no sink in the model's main runs, so any that stays shuts the face, and limits the growth by assumption. A lack of deposition by the precursor alone, or a window's upper end, is therefore no sign that it's stable. In the other limit, if its carbon can also become graphite with no barrier, which may be too easy, the precursor alone first goes on depositing at 225 °C in rev-vdW-DF2. Only bare C atoms and chains become graphite, so any other fragments can jam the face, and delay that by over 100 K. Near or below the simulated amounts of CH3*, DFT's layers rebuild the face or react, so their saturation is unsure, and a real face may go on reacting.", "rev-vdW-DF2": 498.0, "r²SCAN+rVV10": 548.0, "optB88-vdW": 498.0, "RPBE": 523.0}, {"member": "θ-CuAl₂(001)", "note": "No temperature can be given in r²SCAN+rVV10, optB88-vdW and RPBE. With shared crowding, none. Any metal from the precursor by itself grows at this compound face's rates, though it would soon cover the face, so such growth may be false. As the precursor lands, a ligand already lets go of much of its hold on the metal, so its binding includes that, and its first barriers aren't those of the whole molecule. Whether a search finds such a form is partly chance, and can make similar precursors' binding differ by over 2 eV. The precursor's carbon has no sink in the model's main runs, so any that stays shuts the face, and limits the growth by assumption. A lack of deposition by the precursor alone, or a window's upper end, is therefore no sign that it's stable. In the other limit, if its carbon can also become graphite with no barrier, which may be too easy, the precursor alone first goes on depositing at 625 °C in rev-vdW-DF2. Only bare C atoms and chains become graphite, so any other fragments can jam the face, and delay that by over 100 K. Near or below the simulated amounts of Cu* and N*, DFT's layers rebuild the face or react, so their saturation is unsure, and a real face may go on reacting.", "rev-vdW-DF2": 898.0}, {"member": "θ-CuAl₂(101)", "note": "With shared crowding, 523 K. Any metal from the precursor by itself grows at this compound face's rates, though it would soon cover the face, so such growth may be false. As the precursor lands, a ligand already lets go of much of its hold on the metal, so its binding includes that, and its first barriers aren't those of the whole molecule. Whether a search finds such a form is partly chance, and can make similar precursors' binding differ by over 2 eV. The precursor's carbon has no sink in the model's main runs, so any that stays shuts the face, and limits the growth by assumption. A lack of deposition by the precursor alone, or a window's upper end, is therefore no sign that it's stable. In the other limit, if its carbon can also become graphite with no barrier, which may be too easy, the precursor alone first goes on depositing at 400 °C in rev-vdW-DF2. Only bare C atoms and chains become graphite, so any other fragments can jam the face, and delay that by over 100 K. Near or below the simulated amounts of Cu*, Me-amd*, C* and N*, DFT's layers rebuild the face or react, so their saturation is unsure, and a real face may go on reacting.", "rev-vdW-DF2": 673.0, "r²SCAN+rVV10": 723.0, "optB88-vdW": 423.0, "RPBE": 523.0}], "agreement": {"margin": 25.0, "all methods but RPBE": {"on_each_member's_sign": {"agree": 2, "disagree": 0}, "on_each_pair's_order": {"agree": 0, "disagree": 1}}, "all methods": {"on_each_member's_sign": {"agree": 2, "disagree": 0}, "on_each_pair's_order": {"agree": 0, "disagree": 1}}, "r²SCAN+rVV10 against rev-vdW-DF2": {"on_each_member's_sign": {"agree": 2, "disagree": 0}, "on_each_pair's_order": {"agree": 1, "disagree": 0}, "mean_difference": 50.0, "mean_absolute_difference_as_percent_of_the_mean_size": 8.5, "mean_absolute_difference_in_changes_between_members_as_percent_of_their_mean_size": 0.0}, "optB88-vdW against rev-vdW-DF2": {"on_each_member's_sign": {"agree": 2, "disagree": 0}, "on_each_pair's_order": {"agree": 0, "disagree": 1}, "mean_difference": -125.0, "mean_absolute_difference_as_percent_of_the_mean_size": 21.3, "mean_absolute_difference_in_changes_between_members_as_percent_of_their_mean_size": 142.9}, "RPBE against rev-vdW-DF2": {"on_each_member's_sign": {"agree": 2, "disagree": 0}, "on_each_pair's_order": {"agree": 0, "disagree": 0, "too_close_to_tell": 1}, "mean_difference": -62.5, "mean_absolute_difference_as_percent_of_the_mean_size": 14.9, "mean_absolute_difference_in_changes_between_members_as_percent_of_their_mean_size": 100.0}}}, {"quantity": "the width of the film's window of self-limited growth up to 400 °C, in K (25 for each temperature in it)", "methods_and_checks": ["Our own mean-field simulations of thermal ALD on one face of the film, every 25 °C from 50 to 650 °C, with rate constants from plane-wave DFT: rev-vdW-DF2's structures and vibrations, and each functional's single points. Doses are 10 Pa of the precursor for 2 s and 100 Pa of each co-reactant for 10 s. optB88-vdW is close kin to rev-vdW-DF2, and RPBE has no dispersion, which can give a molecule a false barrier to landing. The model has only the film's own surface and buries free carbon only where a quantity says so, so it can miss the decomposition that ends a real window. It assumes that by-products never return, so that an uphill cycle can run, that a dose of Si or B limits itself, and that just one layer of a compound film can react in a cycle, and mixes freely. It also assumes that H and a co-reactant's own species don't crowd the precursor's, though in DFT's layers they do. Many windows rest on that, so a note gives rev-vdW-DF2's value with shared crowding where it differs. Each cycle has its own list of steps, whose choice can change a carbon-bearing precursor's growth hundreds of times, and decide whether there is any. A full layer can jam, since a step's products need their whole size in it, which can give a false lack of growth. Growth can be very sensitive to those sizes: making one residue 7% smaller cut one cycle's a hundredfold, and giving fragments that differ only in H their own sizes, in place of one, moved some onsets by over 200 K, in several functionals alike. Growth counts as the film's where it's near its composition, the precursor doesn't go on depositing with its residues, and no one foreign solid stays favoured, with over one atom a nm² of its foreign elements on the face, through all the doses (in unlimited growth, the precursor's) of the last cycle, or of most of the last ones where they swing. One usually is after some dose, so a real film may be impure. Growth doesn't count as self-limited where a longer dose of the precursor, or of a co-reactant with Al or Zn, was found to raise the deposit steeply, to several layers. All four functionals put every checked deposition from a halide, a carbonyl or RuO4 too far uphill, by about half of its enthalpy's mean size, so a lack of growth, or etching, may be false even where they agree. This model missed our pass mark against published processes (70% of each outcome right, and temperatures within 50 K, better than guessing their median and 75% in order). So did an earlier version, whose cases guided its changes. It ran at its own doses, on flat faces, and is fitted to no case, but wasn't built blind to any. Growth counted, self-limited or not, at any temperature that the paper tried, unless one foreign solid stayed favoured. The figures are rev-vdW-DF2's. Its new cases are too few for a pass. Of 6 processes that grew the metal, it grew it in 3, but all of those are just old cases with one more dose. In 6 that grew an oxide or a nitride, it grew no metal, but nothing else either. For 7 precursors, its temperatures of decomposition were a mean 219 K from the published ones (42% of the absolute temperature; +162 K with its sign), or 120 K (23%; +40 K) if their carbon can become graphite, against 85 K for guessing their median. Many of the published ones are only upper bounds, and one is disputed. On the old cases, which are no test of the changes, it grew the metal in 19 of the 24 that did (RPBE in 4, and rev-vdW-DF2 in 2 if every adsorbate crowds every other), and wrongly in 3 of the 11 that didn't. It was off by 78 K (16%; +58 K) in 18 lowest reported temperatures of growth, against 47 K for guessing, and by 267 K (50%; +255 K) in 8 of decomposition, or 126 K (24%; +37 K) with graphite, against 86 K. Temperatures outside 50 to 650 °C count as those ends, and without graphite 9 of the 15 precursors didn't decompose below 650 °C. Most of the processes that grew the metal burn the ligands of Ru, Rh or Ir, and none confirms the model's growth from a chloride, or of a silicide or an aluminide. The model also missed our pass mark on published processes for Co, Cu, Ni, Pt, W and four nitrides, with no silicide or aluminide among them. They were listed beforehand, but the model was then changed after runs on closely related cycles, and a few weren't calculated. In rev-vdW-DF2 it grew the metal in 13 of 15 that did (7 if every adsorbate crowds every other, and 4 in RPBE), though two of those were only a Cu precursor's own decomposition. The count stayed at 13 until more of nitrogen's steps were added, which made it 14, but that came after these results had been seen, so the gain is no test. It grew the metal in just 2 of 12 more that had been set aside as poorer tests. It grew a conducting nitride in 2 of 10 that did, and only from 450 °C. Of 28 that gave an oxide, another nitride or nothing, it wrongly grew the conductor in 11 (4 with that crowding), and nothing in 14. With O₂ or O₃ as the only co-reactant, all 12 processes of Co, Cu, Ni and W really gave oxides, but it gave the metal in 7. It was off by a mean 122 K (23% of the absolute temperature; +89 K with its sign) in 11 lowest reported temperatures of growth, most of all on the nitrides, against 79 K for guessing their median. In 11 temperatures of decomposition, many only bounds and none on Cu or Ni, it was off by 264 K (51%; +264 K), or 135 K (26%; +84 K) with graphite, against 66 K. Those figures count as 650 °C the 2 that didn't grow below that, and the 7 that didn't decompose (1 with graphite)."], "members": [{"member": "η₂-CuAl(001)", "note": "Any metal from the precursor by itself grows at this compound face's rates, though it would soon cover the face, so such growth may be false. At 325 °C in rev-vdW-DF2 the deposit rises in step with the precursor's dose, though the precursor alone deposits almost nothing. That run has only the shared steps, and may crowd the precursor's own O, N or Si differently, so either result may be false. As the precursor lands, a ligand already lets go of much of its hold on the metal, so its binding includes that, and its first barriers aren't those of the whole molecule. Whether a search finds such a form is partly chance, and can make similar precursors' binding differ by over 2 eV. The precursor's carbon has no sink in the model's main runs, so any that stays shuts the face, and limits the growth by assumption. A lack of deposition by the precursor alone, or a window's upper end, is therefore no sign that it's stable. In the other limit, if its carbon can also become graphite with no barrier, which may be too easy, the precursor alone first goes on depositing at 225 °C in rev-vdW-DF2. Only bare C atoms and chains become graphite, so any other fragments can jam the face, and delay that by over 100 K. Growth counts as self-limited at 250 to 300 °C in rev-vdW-DF2; 250 to 325 °C in optB88-vdW, though it's unlimited at a lower temperature. Only thresholds tell the two apart, so it may still rise in step with the dose. In rev-vdW-DF2 at 275 and 400 °C a dose converts or removes nearly all of the main solid in the one layer within reach, so with a deeper reach it might go on. Near or below the simulated amounts of CH3*, DFT's layers rebuild the face or react, so their saturation is unsure, and a real face may go on reacting.", "rev-vdW-DF2": 0.0, "r²SCAN+rVV10": 0.0, "optB88-vdW": 0.0, "RPBE": 0.0}, {"member": "θ-CuAl₂(001)", "note": "Any metal from the precursor by itself grows at this compound face's rates, though it would soon cover the face, so such growth may be false. As the precursor lands, a ligand already lets go of much of its hold on the metal, so its binding includes that, and its first barriers aren't those of the whole molecule. Whether a search finds such a form is partly chance, and can make similar precursors' binding differ by over 2 eV. The precursor's carbon has no sink in the model's main runs, so any that stays shuts the face, and limits the growth by assumption. A lack of deposition by the precursor alone, or a window's upper end, is therefore no sign that it's stable. In the other limit, if its carbon can also become graphite with no barrier, which may be too easy, the precursor alone first goes on depositing at 625 °C in rev-vdW-DF2. Only bare C atoms and chains become graphite, so any other fragments can jam the face, and delay that by over 100 K. At 325 °C in r²SCAN+rVV10; 175 to 200 °C in optB88-vdW the cycles don't settle, but swing, and their mean is given. Such swings need the model's uniform layer, and may not be real. Near or below the simulated amounts of Cu* and N*, DFT's layers rebuild the face or react, so their saturation is unsure, and a real face may go on reacting.", "rev-vdW-DF2": 0.0, "r²SCAN+rVV10": 0.0, "optB88-vdW": 0.0, "RPBE": 0.0}, {"member": "θ-CuAl₂(101)", "note": "Any metal from the precursor by itself grows at this compound face's rates, though it would soon cover the face, so such growth may be false. As the precursor lands, a ligand already lets go of much of its hold on the metal, so its binding includes that, and its first barriers aren't those of the whole molecule. Whether a search finds such a form is partly chance, and can make similar precursors' binding differ by over 2 eV. The precursor's carbon has no sink in the model's main runs, so any that stays shuts the face, and limits the growth by assumption. A lack of deposition by the precursor alone, or a window's upper end, is therefore no sign that it's stable. In the other limit, if its carbon can also become graphite with no barrier, which may be too easy, the precursor alone first goes on depositing at 400 °C in rev-vdW-DF2. Only bare C atoms and chains become graphite, so any other fragments can jam the face, and delay that by over 100 K. Growth counts as self-limited at 250 to 275 and 325 °C in optB88-vdW; 300 to 350 °C in RPBE, though it's unlimited at a lower temperature. Only thresholds tell the two apart, so it may still rise in step with the dose. At 100 °C in RPBE, where no growth is given, Cu starts to deposit within 200 more cycles, though perhaps not as the pure film. A functional was run so long at one temperature at most, so growth may start late at others too. At 200 and 275 to 350 °C in r²SCAN+rVV10; 300 °C in optB88-vdW the cycles don't settle, but swing, and their mean is given. Such swings need the model's uniform layer, and may not be real. In rev-vdW-DF2 at 300 to 400 °C a dose converts or removes nearly all of the main solid in the one layer within reach, so with a deeper reach it might go on. Near or below the simulated amounts of Cu*, Me-amd*, C* and N*, DFT's layers rebuild the face or react, so their saturation is unsure, and a real face may go on reacting.", "rev-vdW-DF2": 0.0, "r²SCAN+rVV10": 0.0, "optB88-vdW": 0.0, "RPBE": 0.0}], "agreement": {"margin": 25.0, "all methods but RPBE": {"on_each_member's_sign": {"agree": 0, "disagree": 0, "too_close_to_tell": 3}, "on_each_pair's_order": {"agree": 0, "disagree": 0, "too_close_to_tell": 3}}, "all methods": {"on_each_member's_sign": {"agree": 0, "disagree": 0, "too_close_to_tell": 3}, "on_each_pair's_order": {"agree": 0, "disagree": 0, "too_close_to_tell": 3}}, "r²SCAN+rVV10 against rev-vdW-DF2": {"on_each_member's_sign": {"agree": 0, "disagree": 0, "too_close_to_tell": 3}, "on_each_pair's_order": {"agree": 0, "disagree": 0, "too_close_to_tell": 3}, "mean_difference": 0.0, "mean_absolute_difference_as_percent_of_the_mean_size": null, "mean_absolute_difference_in_changes_between_members_as_percent_of_their_mean_size": null}, "optB88-vdW against rev-vdW-DF2": {"on_each_member's_sign": {"agree": 0, "disagree": 0, "too_close_to_tell": 3}, "on_each_pair's_order": {"agree": 0, "disagree": 0, "too_close_to_tell": 3}, "mean_difference": 0.0, "mean_absolute_difference_as_percent_of_the_mean_size": null, "mean_absolute_difference_in_changes_between_members_as_percent_of_their_mean_size": null}, "RPBE against rev-vdW-DF2": {"on_each_member's_sign": {"agree": 0, "disagree": 0, "too_close_to_tell": 3}, "on_each_pair's_order": {"agree": 0, "disagree": 0, "too_close_to_tell": 3}, "mean_difference": 0.0, "mean_absolute_difference_as_percent_of_the_mean_size": null, "mean_absolute_difference_in_changes_between_members_as_percent_of_their_mean_size": null}}}]}